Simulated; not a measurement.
{"material": "amorphous Si₆₄Mg₂₄Al₁₂ oxide", "family": "silicate, aluminate and oxynitride glasses", "design": {"Al": 12, "Mg": 24, "Sr": 0, "La": 0, "Y": 0, "Sc": 0, "Ta": 0, "Ti": 0, "nitrogen": 0}, "nominal_atomic_percent": {"Si": 23.7, "Mg": 8.89, "Al": 4.44, "O": 62.96}, "method": "One small cell of this glass, which a learned potential quenched from the melt. r²SCAN in the DFT code relaxed the atoms without spin, in a cell whose volume the potential had set, and HSE06 was run on the result. A gap lies between a cell's highest filled and lowest empty levels at Γ, so tail and defect states count. The formation energy is from the elements' crystals and O₂ and N₂ molecules, with no correction. The quench is many orders of magnitude faster than any real melt's, and the glass has no hydrogen or pores, so a deposited film may be denser or lighter. This composition may crystallise or unmix when it is really melted.", "check_against_measurements": "None of these values has been checked against measurements.", "atoms_in_the_cell": {"Al": 4, "Mg": 7, "O": 51, "Si": 19}, "shows_crystalline_order": false, "formation_energy_ev_per_atom": -2.942, "r2scan_gap_ev": 4.608, "hse06_gap_ev": 5.713, "relaxation": {"converged": true, "steps": 5, "energy_change_ev": -0.072, "largest_force_left_ev_per_angstrom": 0.057}, "structure_from_the_learned_potential": {"cubic_cell_side_angstrom": 10.369, "positions_angstrom": {"Al": [[6.252, 5.525, 9.881], [2.819, 3.82, 5.026], [1.531, 1.731, 9.709], [4.401, 1.927, 3.925]], "Mg": [[9.332, 5.331, 9.345], [7.662, 8.576, 9.428], [10.091, 5.189, 6.075], [5.635, 3.02, 6.905], [4.141, 2.793, 10.088], [6.56, 1.794, 2.144], [9.98, 8.035, 7.571]], "O": [[7.839, 8.885, 0.906], [7.369, 9.136, 3.545], [4.712, 9.053, 1.571], [3.787, 0.348, 3.498], [1.147, 7.053, 2.252], [4.275, 2.901, 5.452], [6.506, 5.108, 8.178], [0.825, 8.656, 0.129], [0.346, 2.042, 2.338], [1.571, 8.223, 8.132], [6.088, 1.106, 3.944], [5.144, 1.922, 8.466], [7.629, 1.144, 9.098], [9.905, 9.074, 2.538], [2.294, 0.218, 9.312], [5.1, 4.486, 0.396], [9.143, 9.551, 8.438], [2.623, 2.734, 3.589], [10.198, 1.465, 9.616], [8.362, 0.76, 2.283], [2.491, 5.593, 7.848], [2.878, 5.523, 4.703], [3.406, 8.014, 3.621], [7.83, 4.978, 0.229], [1.388, 4.446, 2.241], [4.16, 5.725, 2.486], [2.216, 3.078, 8.746], [7.765, 0.187, 5.701], [6.669, 5.2, 2.464], [8.238, 3.161, 2.231], [7.344, 2.823, 6.169], [2.415, 2.362, 0.833], [0.777, 6.894, 6.291], [2.082, 9.545, 2.093], [5.462, 9.271, 5.426], [5.086, 3.118, 2.676], [5.212, 6.675, 4.801], [3.602, 7.698, 6.624], [9.369, 5.52, 2.411], [9.256, 2.038, 4.501], [0.371, 5.67, 0.129], [8.284, 5.805, 6.098], [3.475, 8.278, 9.816], [9.447, 1.472, 7.115], [5.642, 1.579, 0.501], [5.767, 9.693, 9.479], [0.002, 4.562, 7.956], [8.441, 6.92, 8.433], [5.892, 7.234, 10.134], [1.509, 3.781, 6.172], [6.288, 7.447, 7.066]], "Si": [[4.959, 8.55, 0.043], [2.184, 7.032, 7.111], [8.399, 1.695, 5.888], [9.229, 2.002, 2.903], [8.347, 9.445, 2.266], [6.625, 10.094, 4.641], [0.498, 5.678, 1.69], [0.858, 8.571, 1.762], [1.736, 2.882, 2.226], [5.12, 7.782, 5.991], [3.858, 6.487, 3.889], [2.065, 9.019, 9.493], [7.369, 6.234, 7.308], [3.558, 9.359, 2.725], [5.203, 4.599, 2.053], [1.568, 4.205, 7.771], [6.056, 0.979, 9.437], [9.153, 0.803, 8.583], [8.082, 4.768, 1.839]]}}, "structure_relaxed_by_dft": {"cubic_cell_side_angstrom": 10.369, "positions_angstrom": {"Al": [[6.254, 5.539, 9.889], [2.799, 3.814, 5.02], [1.514, 1.731, 9.692], [4.403, 1.916, 3.942]], "Mg": [[9.342, 5.333, 9.339], [7.668, 8.586, 9.408], [10.084, 5.213, 6.071], [5.615, 2.994, 6.893], [4.154, 2.774, 10.128], [6.562, 1.787, 2.153], [9.995, 8.054, 7.569]], "O": [[7.851, 8.923, 0.88], [7.369, 9.136, 3.517], [4.73, 9.068, 1.572], [3.788, 0.339, 3.499], [1.143, 7.047, 2.246], [4.261, 2.91, 5.454], [6.507, 5.128, 8.185], [0.808, 8.638, 0.126], [0.34, 2.048, 2.344], [1.585, 8.213, 8.145], [6.097, 1.108, 3.963], [5.133, 1.953, 8.494], [7.613, 1.15, 9.081], [9.909, 9.069, 2.53], [2.276, 0.21, 9.331], [5.115, 4.479, 0.409], [9.15, 9.569, 8.431], [2.637, 2.728, 3.574], [10.179, 1.487, 9.619], [8.365, 0.766, 2.285], [2.497, 5.579, 7.822], [2.872, 5.521, 4.7], [3.426, 8.009, 3.624], [7.844, 5.0, 0.242], [1.395, 4.443, 2.25], [4.174, 5.724, 2.497], [2.201, 3.074, 8.721], [7.774, 0.166, 5.698], [6.676, 5.203, 2.48], [8.235, 3.164, 2.232], [7.32, 2.787, 6.194], [2.401, 2.359, 0.828], [0.778, 6.908, 6.304], [2.101, 9.53, 2.054], [5.47, 9.261, 5.399], [5.084, 3.111, 2.671], [5.215, 6.65, 4.82], [3.609, 7.686, 6.608], [9.385, 5.513, 2.415], [9.232, 2.057, 4.51], [0.382, 5.632, 0.128], [8.262, 5.796, 6.102], [3.473, 8.28, 9.844], [9.446, 1.489, 7.119], [5.633, 1.542, 0.522], [5.762, 9.698, 9.462], [10.356, 4.561, 7.942], [8.439, 6.928, 8.442], [5.893, 7.248, 10.143], [1.477, 3.8, 6.154], [6.295, 7.466, 7.061]], "Si": [[4.96, 8.563, 0.045], [2.194, 7.03, 7.11], [8.385, 1.681, 5.898], [9.224, 2.006, 2.91], [8.356, 9.45, 2.254], [6.643, 10.086, 4.628], [0.509, 5.671, 1.682], [0.86, 8.562, 1.752], [1.734, 2.872, 2.228], [5.126, 7.783, 5.979], [3.869, 6.482, 3.901], [2.06, 9.008, 9.508], [7.374, 6.251, 7.316], [3.567, 9.357, 2.719], [5.219, 4.599, 2.066], [1.548, 4.205, 7.755], [6.046, 0.991, 9.438], [9.144, 0.818, 8.578], [8.087, 4.77, 1.849]]}}, "run_times": ["a learned potential's quench at 7 K/ps in LAMMPS, 4 melts to a run, 4 runs (400 to 402 atoms): 3,677 to 4,169 s each on 4 vCPUs (AMD EPYC).", "a learned potential's quench of 6 small cells in LAMMPS (81 atoms): 190 s on 4 vCPUs (AMD EPYC).", "r²SCAN relaxation, 6 runs (81 atoms): 25 to 100 s each on 16 vCPUs (Intel Xeon).", "r²SCAN single point, 6 runs (81 atoms): 9 to 18 s each on 16 vCPUs (Intel Xeon).", "HSE06 single point, 6 runs (81 atoms): 23 to 45 s each on 16 vCPUs (Intel Xeon)."]}